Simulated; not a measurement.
{"formula": "Ca2MoN3", "space_group": "P-1", "property": "lattice thermal conductivity", "of": {"temperature_K": 300}, "method": {"name": "the phonons' Boltzmann equation with three-phonon, four-phonon and isotope scattering, and wave-like tunnelling between branches, on forces from r²SCAN", "program": "The DFT code, phono3py 4.13 and FourPhonon 1.3, with our own scripts for the force constants", "known_error": "In our test of r²SCAN near 300 K on 44 crystals that are bonded in three dimensions, it lay typically 13% above single crystals' measured values and 50% above polycrystals', and one in ten was off by a factor of 2."}, "notes": ["The crystal is taken as perfectly ordered, and any mixing of its elements on one kind of site, as in a solid solution, would usually lower the conductivity, and greatly if their masses differ widely.", "The conductivity is a mean over directions, for the perfect lattice as it is at 0 K, whether or not that survives to this temperature.", "The force constants were fitted to the forces in 142 randomly displaced supercells, with Born charges found by perturbation theory with r²SCAN.", "The strongest bonds set the cubic forces' share, which says little of a loosely held atom.", "The carriers' medians are weighted by the heat that each mode carries, and that of the free path needn't be the product of the other two. These medians follow whichever modes still carry the heat, so more scattering can raise them.", "Branches are counted from the lowest at each wavevector.", "The phonons' mesh has 729 wavevectors, and a listed mode's share of the heat is that of all its equivalent wavevectors together. The modes nearest Γ also stand for the longer waves that the mesh misses, so their shares, and those of the lowest frequencies, depend on the mesh.", "Tunnelling between branches is in the conductivity, and is left out of the shares of the heat and of the medians.", "An element's sites are numbered in the order in which the structure lists them.", "Wavevectors q are in the reciprocal axes of the conventional cell.", "The remaining notes are on the crystal's structure and ground state.", "The gap in r²SCAN is typically 20 to 30% too narrow, by our tests."], "caution": "The crystal's structure or ground state is in some doubt; see the notes after the results.", "values": {"conductivity_W_per_m_K": 3.6, "conductivity_by_axis_W_per_m_K": {"a": 3.0, "b": 4.0, "c": 3.5}, "principal_conductivities_W_per_m_K": [2.9, 3.5, 4.5], "isotopically_pure_conductivity_W_per_m_K": 3.6, "conductivity_in_100_nm_grains_W_per_m_K": 2.8, "conductivity_by_axis_within_one_100_nm_grain_W_per_m_K": {"a": 2.3, "b": 3.0, "c": 2.8}, "frequency_below_which_heat_is_carried_in_100_nm_grains_cm-1": {"50%": 82, "90%": 280}, "percent_of_heat_by_the_lowest_three_branches_in_100_nm_grains": 65, "lattice_thermal_diffusivity_mm2_per_s": 1.7, "isochoric_heat_capacity_MJ_per_m3_K": 2.17, "heat_carriers": {"median_free_path_nm": 18, "median_speed_km_per_s": 3.3, "median_lifetime_ps": 4.8, "percent_of_heat_capacity_that_carries_half_the_heat": 0.92}, "frequency_below_which_heat_is_carried_cm-1": {"50%": 67, "90%": 239}, "percent_of_heat_by_frequency_cm-1": {"0 to 50": 32, "50 to 100": 38, "100 to 150": 11, "150 to 200": 6, "200 to 250": 4, "250 to 300": 2, "300 to 350": 2, "350 to 400": 1, "over 400": 4}, "percent_of_heat_by_branch": {"1": 18, "2": 30, "3": 25, "4": 3, "5": 2, "6": 2, "7 to 36": 19}, "modes_that_carry_the_most_heat": [{"branch": 3, "at": "q = (0, 1/9, 0)", "equivalent_wavevectors": 2, "frequency_cm-1": 50, "speed_km_per_s": 6.9, "lifetime_ps": 18, "percent_of_heat": 3.0}, {"branch": 3, "at": "q = (0, 0, 1/9)", "equivalent_wavevectors": 2, "frequency_cm-1": 40, "speed_km_per_s": 6.5, "lifetime_ps": 16, "percent_of_heat": 2.2}, {"branch": 3, "at": "q = (1/9, 0, 0)", "equivalent_wavevectors": 2, "frequency_cm-1": 47, "speed_km_per_s": 6.2, "lifetime_ps": 15, "percent_of_heat": 2.0}, {"branch": 2, "at": "q = (0, 1/9, 0)", "equivalent_wavevectors": 2, "frequency_cm-1": 25, "speed_km_per_s": 3.6, "lifetime_ps": 42, "percent_of_heat": 1.9}, {"branch": 2, "at": "q = (1/9, 0, 0)", "equivalent_wavevectors": 2, "frequency_cm-1": 24, "speed_km_per_s": 3.7, "lifetime_ps": 38, "percent_of_heat": 1.9}, {"branch": 3, "at": "q = (1/9, 1/9, 0)", "equivalent_wavevectors": 2, "frequency_cm-1": 50, "speed_km_per_s": 6.3, "lifetime_ps": 14, "percent_of_heat": 1.9}, {"branch": 3, "at": "q = (1/9, 0, 1/9)", "equivalent_wavevectors": 2, "frequency_cm-1": 51, "speed_km_per_s": 6.0, "lifetime_ps": 15, "percent_of_heat": 1.9}, {"branch": 2, "at": "q = (1/9, 1/9, 1/9)", "equivalent_wavevectors": 2, "frequency_cm-1": 30, "speed_km_per_s": 3.7, "lifetime_ps": 32, "percent_of_heat": 1.6}], "heat_capacity_weighted_anharmonic_linewidth_percent_of_frequency": 2.8, "cubic_forces_at_classical_thermal_displacements_percent_of_harmonic": 14, "four_phonon_percent_of_heat_carrying_phonons_scattering": 11, "tunnelling_percent_of_conductivity": 12}, "structure": {"cell": {"a": 5.768, "b": 5.921, "c": 6.493, "alpha": 72.14, "beta": 67.89, "gamma": 63.08}, "sites": [["Ca", "2i", 0.0857, 0.1948, 0.1894], ["Ca", "2i", 0.3467, 0.5578, 0.2895], ["Mo", "2i", 0.3452, 0.0625, 0.6983], ["N", "2i", 0.0759, 0.3751, 0.7604], ["N", "2i", 0.3121, 0.8823, 0.4941], ["N", "2i", 0.4267, 0.8179, 0.9359]], "relaxed_in": "r²SCAN", "starting_structure": "a guess, made by putting other elements into another crystal's structure, and relaxing or resizing it with learned potentials"}, "ground_state": {"method": "r²SCAN", "program": "dft", "energy_above_hull_meV_per_atom": 68, "magnetic_order": "none"}, "notes_on_the_results": {"notes": ["The direction of the lowest principal value lies 14° from a.", "The conductivity would be 12% higher without four-phonon scattering, and unchanged in the relaxation-time approximation.", "Our own correction for the longest sound waves, which phono3py's mesh samples poorly, gives 12% of the conductivity.", "The grains' walls are taken to scatter every phonon. The conductivity in grains includes 0.42 W/(m K) of tunnelling, which was calculated again with the walls' scattering added to the modes' widths. The values by axis within one grain include tunnelling.", "Tunnelling isn't calculated again for the mean values without four-phonon scattering and with one isotope of each element, but is held at 0.42 W/(m K).", "By the fitted force constants, the lowest optical mode at Γ is 115 cm⁻¹, with 42% of its kinetic energy on Mo, 32% on N (20% on N3 and 10% on N1) and 26% on Ca (18% on Ca1); and the lowest mode of the waves that double the cell, at q = (1/2, 1/2, 0), is 50 cm⁻¹, moving the atoms mostly along c, with 42% of its kinetic energy on Mo, 32% on N (21% on N1) and 26% on Ca (13% on Ca2 and 13% on Ca1). A mode can be low because its atoms are heavy, so these shares needn't show which atom is held most loosely.", "A separate calculation of its harmonic spectrum, by frozen waves, found no imaginary mode at its own wavevectors.", "The remaining notes are on the crystal's structure and ground state.", "Learned potentials relaxed some other structures of this formula and put them higher, and DFT didn't calculate them, so one may still be lower."]}, "run_times": {"this_property": ["Drawing of randomly displaced supercells: 2 s on 4 vCPUs (Intel Xeon).", "r²SCAN single point, 118 runs: from 5 s (48 atoms, 9 k-points) to 55 s (60 atoms, 3×3×3 k-mesh) on 16 vCPUs, summing to 20 min.", "r²SCAN single point, 28 runs (36 atoms): from 24 s (9 k-points) to 67 s (12 k-points) on 4 vCPUs (Intel Xeon), summing to 15 min.", "r²SCAN DFPT permittivity and Born charges with their ground state (12 atoms, 144 k-points, further k-points of its own for the field's response): 32 s on 16 vCPUs (AMD EPYC).", "phono3py and FourPhonon, phonon Boltzmann transport with three-phonon scattering and randomly sampled four-phonon processes, after a fit of force constants to given forces (12 atoms, 729 three-phonon q-points): 7.9 min on 16 vCPUs (AMD EPYC).", "Together these used 8.6 vCPU-hours."]}}